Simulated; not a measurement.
{"material": "P-6m2 MoC(11-20) on Pmc2₁ AlGaN₂(100) [wurtzite (11-20)]", "family": "metals on semiconductors and insulators", "design": {"substrate": "AlGaN2", "film": "MoC", "fit": 1}, "method": "One abrupt interface between two stoichiometric slabs in vacuum, at 0 K, with the film strained to the substrate. Indices are on the axes of each space group's standard setting. Each crystal was relaxed beforehand in r²SCAN+rVV10 in VASP. The learned potential PET-MAD ranked its faces and endings, and with D3 chose the arrangement, and but for magnetic metals and some other magnets set the film's thinning and inner displacements and each slab's far face, which DFT holds as they are. r²SCAN+rVV10 in our DFT code (PAW, 480 eV, dipole correction) relaxed up to 6 Å on each side of the interface, and the same atoms of each slab alone, for up to three pairs of endings. The values are those of the pair with the highest work of separation less the cost of its two cuts, which is the potential's less what the bare slabs gain in DFT. Band edges are those of the unstrained bulk crystals in HSE06, plus any spin–orbit shift from r²SCAN in VASP, lined up by the atoms' potentials in each slab's middle, and followed to the interface along any field there.", "check_against_measurements": {"summary": "The barriers were compared with published measurements on 249 pairs, whatever face was measured and with a pair's two barriers related by its measured gap, and were 0.45 eV off for electrons and 0.53 for holes (root mean square), with the largest misses on wide gaps. Their differences between two substrates under one metal beat predicting none, though for electrons only narrowly without the gaps of over 5 eV, but those between two metals on one substrate didn't: they were 0.44 eV off against 0.38, though 70% of those measured at 0.2 eV or more had the right sign. The works were compared with those of 62 pairs, mostly from liquid drops on ceramics or glass and then raised by 28% (the median by which the solid metals' calculated surface energies exceed their liquids' measured surface tensions), and were 0.76 J/m² too high on average, most of all on nitrides, SiC and diamond, and their differences were worse than predicting none (1.04 against 0.54 J/m²). The dipole is unchecked. Where two metals' barriers were calculated to differ by 0.65 eV or more, the measured difference was typically a third of that, so a ranking of metals is the calculation's, and may not hold in real contacts. The 25 electron barriers that were calculated at 0.6 eV or less, with 1.5 eV or more for holes, were 0.5 eV too low on average. About a fifth of the library was added after this comparison: most of its magnets, ordered alloys and semimetals, every crystal of over 24 atoms, and those with Pr, Nd or a noble gas. Eleven electron barriers with those metals, seven of them Cr's, were then 0.77 eV off, or 0.43 without Cr on BN, which was 2.2 eV too low. Three more were stopped unfinished.", "properties": {"electron barrier": {"bar": "missed, with an error in a change of substrate of 0.63 eV, against a bar of 0.40 and 1.31 for predicting no change", "least_change_taken_as_resolved": "0.65 eV"}, "hole barrier": {"bar": "missed, with an error in a change of substrate of 0.80 eV, against a bar of 0.40 and 1.71 for predicting no change", "least_change_taken_as_resolved": "0.8 eV"}}, "failed": {"a barrier's change between two metals on one substrate": "an error of 0.44 eV, against a bar of 0.40 and 0.38 for predicting no change", "work of separation": "an error in a change of 1.04 J/m², against a bar of 0.45 and 0.54 for predicting no change"}}, "known_limit": "Against measurements of liquid metals on crystals with a gap, this method's works of separation did worse than predicting no change. They are those of ideal, clean faces, and can be many times the measured ones, above all on diamond, SiC and nitrides.", "warnings": ["Under this face, AlGaN₂'s ordered cell has planes with unlike shares of Ga and Al, where a random alloy's are alike. So its bare levels and the values belong to this ordering and ending, and needn't be the alloy's.", "AlGaN₂ is a small ordered cell, which stands for a crystal whose mixed atoms are usually disordered. Its gap and band edges may differ from a random one's by a few tenths of an eV.", "Nothing tests how far the two crystals would react in time, or whether this interface could be grown. Other faces, endings or oxygen contents can give very different values."], "substrate": {"formula": "AlGaN2", "space_group": "Pmc2_1", "lattice_lengths_A": [3.141, 5.435, 5.088], "face": "(100)", "cells_in_the_ending": 1, "outer_planes_before_relaxing": "Ga₂N₂, Al₂N₂ at 1.6 Å", "on_the_relaxed_bare_face": "each element's outermost atom lies at a depth of 0.0 Å for N, 0.2 Å for Ga and 1.5 Å for Al", "hse06_gap_eV": 4.39, "r2scan_rvv10_gap_without_spin_orbit_coupling_eV": 3.55, "spin_orbit_coupling_included": true, "bare_ionisation_energy_eV": 6.97, "bare_electron_affinity_eV": 2.58}, "film": {"formula": "MoC", "space_group": "P-6m2", "lattice_lengths_A": [2.909, 2.909, 2.82], "face": "(11-20)", "cells_in_the_ending": 1, "outer_planes_before_relaxing": "MoC, MoC at 1.5 Å, MoC at 2.9 Å", "on_the_relaxed_bare_face": "each element's outermost atom lies at a depth of 0.0 Å for Mo and 0.1 Å for C", "note": "The lattice lengths are the unstrained crystal's, and the bare levels the strained film's.", "bare_work_function_eV": 4.31}, "fit": "2 cells of MoC(11-20) on 1 of AlGaN₂(100), with [1-100] along [001], in 27.7 Å² and 80 atoms; the film is strained by +1.0% and −3.6% in the plane and +0.7% along its normal", "values": {"electron_barrier_eV": 1.04, "hole_barrier_eV": 3.35, "work_of_separation_J_per_m2": 2.66, "shortest_distance_across_A": 1.52, "interface_dipole_eV": 0.69}, "standard_errors": {}, "definitions": {"electron_barrier_eV": "The substrate's conduction edge less the Fermi level.", "hole_barrier_eV": "The Fermi level less the substrate's valence edge.", "work_of_separation_J_per_m2": "The energy to part the interface into two relaxed slabs, with the film still strained.", "shortest_distance_across_A": "The shortest distance between an atom of the substrate and one of the film.", "interface_dipole_eV": "How far joining raises the film's levels against the substrate's, from where a common vacuum level puts them."}, "search": ["the learned potential PET-MAD, with D3's dispersion, relaxed 32 placings of 2 pairs of endings, and has a work of separation of 2.97 J/m² for this one", "AlGaN₂ ends, before relaxing and in one cell of its face, in Ga₂N₂, Al₂N₂ at 1.6 Å", "MoC ends, before relaxing and in one cell of its face, in MoC, MoC at 1.5 Å, MoC at 2.9 Å", "AlGaN₂'s indices are on its ordered cell's axes, and its (100) is the (11-20) face of its parent wurtzite"], "other_endings": ["in the same DFT with AlGaN₂ ending in Al₂N₂, Ga₂N₂ at 1.6 Å, which ranks 0.40 J/m² behind: electron barrier 0.98 eV, hole barrier 3.41 eV, dipole +1.03 eV and work of separation 2.26 J/m², with a bare ionisation energy of 6.69 eV for AlGaN₂ and C–N nearest across (its joined cell's furthest atom, of Mo, moved 0.21 Å)"], "bonding": "shortest distance across 1.52 Å (C–N, the film's atom first); contacts within 1.17 times their covalent radii and 0.7 Å of both atoms' shortest: C–N 3.6 per nm² at 1.52 Å, C–Ga 3.6 per nm² at 1.92 Å, Mo–N 7.2 per nm² at 2.18–2.43 Å, Mo–Ga 7.2 per nm² at 2.47–2.56 Å", "structure": {"cell_A": [[5.088, 0.0, 0.0], [0.0, 5.435, 0.0], [0.0, 0.0, 43.2]], "symbols": "Al Al N N Ga Ga N N Al Al N N Ga Ga N N Al Al N N Ga Ga N N Al Al N N Ga Ga N N Al Al N N Ga Ga N N Al Al N N Ga Ga N N Mo C Mo C Mo C Mo C Mo C Mo C Mo C Mo C Mo C Mo C Mo C Mo C Mo C Mo C Mo C Mo C", "substrate_atoms": 48, "positions_from_the_learned_potential_A": [[2.45, 3.44, 7.27], [4.99, 1.99, 7.27], [0.69, 3.59, 7.06], [3.23, 1.84, 7.06], [0.01, 4.53, 8.57], [2.55, 0.9, 8.57], [3.14, 4.5, 8.62], [0.6, 0.94, 8.62], [2.55, 3.61, 10.21], [0.0, 1.82, 10.21], [0.65, 3.59, 10.19], [3.19, 1.84, 10.19], [0.0, 4.52, 11.76], [2.55, 0.91, 11.76], [3.13, 4.49, 11.77], [0.59, 0.94, 11.77], [2.54, 3.62, 13.33], [5.09, 1.82, 13.33], [0.66, 3.58, 13.33], [3.2, 1.85, 13.33], [5.09, 4.52, 14.9], [2.54, 0.92, 14.9], [3.12, 4.49, 14.9], [0.58, 0.94, 14.9], [2.54, 3.62, 16.47], [5.09, 1.82, 16.47], [0.66, 3.58, 16.47], [3.2, 1.85, 16.47], [5.09, 4.52, 18.04], [2.54, 0.92, 18.04], [3.12, 4.49, 18.04], [0.58, 0.94, 18.04], [2.54, 3.62, 19.61], [5.09, 1.82, 19.6], [0.65, 3.59, 19.63], [3.2, 1.86, 19.6], [5.06, 4.54, 21.17], [2.54, 0.9, 21.13], [3.11, 4.5, 21.21], [0.6, 0.94, 21.19], [2.49, 3.63, 22.76], [0.05, 1.86, 22.71], [0.61, 3.62, 22.77], [3.24, 1.9, 22.61], [4.94, 4.39, 24.36], [3.23, 1.16, 24.31], [2.99, 4.24, 24.47], [0.12, 0.99, 24.46], [4.64, 5.36, 36.15], [3.17, 1.27, 36.03], [2.18, 5.36, 34.78], [0.5, 1.27, 34.78], [4.7, 5.36, 33.32], [3.01, 1.28, 33.31], [2.16, 5.36, 31.86], [0.47, 1.28, 31.85], [4.71, 5.36, 30.38], [3.01, 1.28, 30.39], [2.16, 5.36, 28.95], [0.47, 1.28, 28.92], [4.71, 5.36, 27.47], [2.99, 1.29, 27.46], [2.12, 5.34, 26.12], [0.49, 1.25, 25.89], [4.64, 2.64, 36.15], [3.17, 3.99, 36.03], [2.18, 2.64, 34.78], [0.5, 3.99, 34.78], [4.7, 2.64, 33.32], [3.01, 3.99, 33.31], [2.16, 2.64, 31.86], [0.47, 3.99, 31.85], [4.7, 2.64, 30.38], [3.01, 3.99, 30.4], [2.16, 2.64, 28.94], [0.47, 3.99, 28.93], [4.71, 2.62, 27.43], [3.04, 3.99, 27.49], [2.14, 2.68, 26.06], [0.52, 3.98, 26.12]], "relaxed_positions_A": [[2.45, 3.44, 7.27], [4.99, 1.99, 7.27], [0.69, 3.59, 7.06], [3.23, 1.84, 7.06], [0.01, 4.53, 8.57], [2.55, 0.9, 8.57], [3.14, 4.5, 8.62], [0.6, 0.94, 8.62], [2.55, 3.61, 10.21], [0.0, 1.82, 10.21], [0.65, 3.59, 10.19], [3.19, 1.84, 10.19], [0.0, 4.52, 11.76], [2.55, 0.91, 11.76], [3.13, 4.49, 11.77], [0.59, 0.94, 11.77], [2.54, 3.62, 13.33], [5.09, 1.82, 13.33], [0.66, 3.58, 13.33], [3.2, 1.85, 13.33], [5.09, 4.52, 14.9], [2.54, 0.92, 14.9], [3.12, 4.49, 14.9], [0.58, 0.94, 14.9], [2.54, 3.62, 16.47], [5.09, 1.82, 16.47], [0.66, 3.58, 16.47], [3.2, 1.85, 16.47], [5.09, 4.52, 18.04], [2.54, 0.92, 18.04], [3.12, 4.49, 18.04], [0.58, 0.94, 18.04], [2.55, 3.62, 19.62], [5.1, 1.82, 19.62], [0.66, 3.59, 19.62], [3.21, 1.85, 19.59], [5.08, 4.53, 21.18], [2.57, 0.9, 21.16], [3.13, 4.5, 21.2], [0.62, 0.94, 21.19], [2.52, 3.63, 22.78], [0.09, 1.86, 22.74], [0.65, 3.62, 22.75], [3.28, 1.9, 22.62], [4.95, 4.36, 24.38], [3.28, 1.16, 24.36], [3.0, 4.27, 24.46], [0.21, 1.01, 24.49], [4.53, 5.35, 36.14], [3.06, 1.27, 36.03], [2.07, 5.35, 34.78], [0.39, 1.27, 34.78], [4.6, 5.35, 33.32], [2.9, 1.27, 33.31], [2.05, 5.35, 31.86], [0.36, 1.27, 31.85], [4.6, 5.35, 30.39], [2.9, 1.28, 30.4], [2.06, 5.35, 28.96], [0.37, 1.28, 28.93], [4.62, 5.35, 27.49], [2.9, 1.29, 27.49], [2.07, 5.34, 26.11], [0.46, 1.26, 25.97], [4.53, 2.63, 36.14], [3.06, 3.99, 36.03], [2.07, 2.63, 34.78], [0.39, 3.99, 34.78], [4.6, 2.63, 33.32], [2.9, 3.99, 33.31], [2.05, 2.63, 31.86], [0.36, 3.99, 31.85], [4.6, 2.63, 30.39], [2.91, 3.99, 30.4], [2.06, 2.64, 28.94], [0.37, 3.99, 28.93], [4.61, 2.62, 27.46], [2.94, 3.99, 27.5], [2.1, 2.67, 26.06], [0.49, 3.97, 26.16]], "largest_force_eV_per_A": 0.047}, "run_times": ["structure search with the learned potential PET-MAD and D3 (80 atoms): 153 s on 16 vCPUs (Intel Xeon).", "r²SCAN+rVV10 potentials and edges of a bulk crystal in our DFT code (8 atoms): 5 s on 16 vCPUs (AMD EPYC).", "HSE06 band edges of a bulk crystal in our DFT code (8 atoms): 7 s on 16 vCPUs (AMD EPYC).", "r²SCAN+rVV10 relaxation of a slab in our DFT code, 5 runs (32 to 80 atoms): 34 to 267 s each on 16 vCPUs (AMD EPYC, Intel Xeon).", "r²SCAN+rVV10 single point of a slab in our DFT code, 5 runs (32 to 80 atoms): 22 to 117 s each on 16 vCPUs (Intel Xeon)."]}